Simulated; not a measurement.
{"material": "Pm-3m TmIn₃(110) on Fm-3m K₂Pt(110)", "family": "metals on semiconductors and insulators", "design": {"substrate": "K2Pt", "film": "TmIn3", "fit": 1}, "method": "One abrupt interface between two stoichiometric slabs in vacuum, at 0 K, with the film strained to the substrate. Each crystal was relaxed beforehand in r²SCAN+rVV10 in VASP. The learned potential PET-MAD ranked its faces and endings, and with D3 chose the arrangement, and but for a ferromagnet set the film's thinning and inner displacements and each slab's far face, which DFT holds as they are. r²SCAN+rVV10 in our DFT code (PAW, 480 eV, dipole correction) relaxed up to 6 Å on each side of the interface, and the same atoms of each slab alone, for up to three pairs of endings. The values are those of the pair with the highest work of separation less what its two cuts cost in the potential. Band edges are those of the unstrained bulk crystals in HSE06, plus any spin–orbit shift from r²SCAN in VASP, lined up by the atoms' potentials in each slab's middle, and followed to the interface along any field there.", "check_against_measurements": {"summary": "The barriers were compared with published measurements on 249 pairs, whatever face was measured and with a pair's two barriers related by its measured gap, and were 0.45 eV off for electrons and 0.53 for holes (root mean square), with the largest misses on wide gaps. Their differences between two substrates under one metal beat predicting none, though for electrons only narrowly without the gaps of over 5 eV, but those between two metals on one substrate didn't: they were 0.44 eV off against 0.38, though 70% of those measured at 0.2 eV or more had the right sign. The works were compared with those of 62 pairs, mostly from liquid drops on ceramics or glass and then raised by 28% (the median by which the solid metals' calculated surface energies exceed their liquids' measured surface tensions), and were 0.76 J/m² too high on average, most of all on nitrides, SiC and diamond, and their differences were worse than predicting none (1.04 against 0.54 J/m²). The dipole is unchecked. Where two metals' barriers were calculated to differ by 0.65 eV or more, the measured difference was typically a third of that, so a ranking of metals is the calculation's, and may not hold in real contacts. The 25 electron barriers that were calculated at 0.6 eV or less, with 1.5 eV or more for holes, were 0.5 eV too low on average. About a fifth of the library was added after this comparison: most of its magnets, ordered alloys and semimetals, every crystal of over 24 atoms, and those with Pr, Nd or a noble gas. Eleven electron barriers with those metals, seven of them Cr's, were then 0.77 eV off, or 0.43 without Cr on BN, which was 2.2 eV too low. Three more were stopped unfinished.", "properties": {"electron barrier": {"bar": "missed, with an error in a change of substrate of 0.63 eV, against a bar of 0.40 and 1.31 for predicting no change", "least_change_taken_as_resolved": "0.65 eV"}, "hole barrier": {"bar": "missed, with an error in a change of substrate of 0.80 eV, against a bar of 0.40 and 1.71 for predicting no change", "least_change_taken_as_resolved": "0.8 eV"}}, "failed": {"a barrier's change between two metals on one substrate": "an error of 0.44 eV, against a bar of 0.40 and 0.38 for predicting no change", "work of separation": "an error in a change of 1.04 J/m², against a bar of 0.45 and 0.54 for predicting no change"}}, "warnings": ["The 4f electrons of Tm are held in the core, as for a trivalent atom.", "Nothing tests whether the two crystals would react, or whether this interface could be grown. Other faces, endings or oxygen contents can give very different values."], "caution": "Some of these results are doubtful; see the notes after them.", "substrate": {"formula": "K2Pt", "space_group": "Fm-3m", "lattice_lengths_A": [7.495, 7.495, 7.495], "face": "(110)", "cells_in_the_ending": 1, "outer_planes_before_relaxing": "K₂Pt, K₂Pt at 2.6 Å", "hse06_gap_eV": 1.82, "spin_orbit_coupling_included": true, "bare_ionisation_energy_eV": 3.59, "bare_electron_affinity_eV": 1.77}, "film": {"formula": "TmIn3", "space_group": "Pm-3m", "lattice_lengths_A": [4.554, 4.554, 4.554], "face": "(110)", "cells_in_the_ending": 1, "outer_planes_before_relaxing": "In₂, TmIn at 1.6 Å", "bare_work_function_eV": 4.09}, "fit": "4 cells of TmIn₃(110) on 3 of K₂Pt(110), with [001] along [1-1-2], in 119.2 Å² and 145 atoms; the film is strained by +0.8% and +0.8% in the plane and −0.3% along its normal", "values": {"electron_barrier_eV": 0.17, "hole_barrier_eV": 1.66, "work_of_separation_J_per_m2": 1.33, "shortest_distance_across_A": 2.59, "interface_dipole_eV": 2.15}, "standard_errors": {"work_of_separation_J_per_m2": 0.01, "electron_barrier_eV": 0.21, "hole_barrier_eV": 0.21, "interface_dipole_eV": 0.28, "shortest_distance_across_A": 0.02}, "definitions": {"electron_barrier_eV": "The substrate's conduction edge less the Fermi level.", "hole_barrier_eV": "The Fermi level less the substrate's valence edge.", "work_of_separation_J_per_m2": "The energy to part the interface into two relaxed slabs, with the film still strained.", "shortest_distance_across_A": "The shortest distance between an atom of the substrate and one of the film.", "interface_dipole_eV": "How far joining raises the film's levels against the substrate's, from where a common vacuum level puts them.", "standard_errors": "Rough allowances for tied endings, a field in a slab or charge in r²SCAN's bands. They aren't statistical, and leave out the method's own error."}, "search": ["the learned potential PET-MAD, with D3's dispersion, relaxed 32 placings of 2 pairs of endings, and has a work of separation of 1.29 J/m² for this one", "K₂Pt ends, before relaxing and in one cell of its face, in K₂Pt, K₂Pt at 2.6 Å", "TmIn₃ ends, before relaxing and in one cell of its face, in In₂, TmIn at 1.6 Å", "the potential has no spin, and was given Y in place of Tm"], "other_endings": ["in the same DFT with TmIn₃ ending in TmIn, In₂ at 1.6 Å, which ranks 0.02 J/m² behind: electron barrier 0.29 eV, hole barrier 1.54 eV, dipole +1.58 eV and work of separation 1.32 J/m²", "another pair of endings ties with the first, in this ranking or in the potential's alone, so its values could have come first"], "bonding": "shortest distance across 2.59 Å (Tm–Pt, the film's atom first); contacts within 1.17 times their covalent radii and 0.7 Å of both atoms' shortest: Tm–Pt 0.8 per nm² at 2.59 Å, In–Pt 9.2 per nm² at 2.60–2.85 Å, In–K 7.6 per nm² at 3.33–4.01 Å", "structure": {"cell_A": [[5.3, 7.495, 0.0], [-10.6, 7.495, 0.0], [0.0, 0.0, 48.0]], "symbols": "K K Pt K K Pt K K Pt K K Pt K K Pt K K Pt K K Pt K K Pt K K Pt K K Pt K K Pt K K Pt K K Pt K K Pt K K Pt K K Pt K K Pt K K Pt K K Pt K K Pt K K Pt K K Pt K K Pt K K Pt K K Pt K K Pt K K Pt Tm In In In Tm In In In Tm In In In Tm In In In Tm In In In Tm In In In Tm In In In Tm In In In Tm In In In Tm In In In Tm In In In Tm In In In Tm In In In Tm In In In Tm In In In Tm In In In", "substrate_atoms": 81, "positions_from_the_learned_potential_A": [[-2.65, 9.27, 6.51], [-7.95, 5.72, 6.51], [-5.31, 7.49, 6.66], [-5.3, 13.11, 9.19], [-5.3, 9.38, 9.18], [-2.66, 11.24, 9.08], [-2.65, 9.37, 11.8], [-7.95, 5.62, 11.8], [-5.3, 7.5, 11.8], [-5.3, 13.12, 14.45], [-5.3, 9.37, 14.45], [-2.65, 11.24, 14.45], [-2.65, 9.37, 17.1], [-7.95, 5.62, 17.1], [-5.3, 7.5, 17.1], [-5.3, 13.12, 19.75], [-5.3, 9.37, 19.75], [-2.65, 11.24, 19.75], [-2.65, 9.37, 22.4], [-2.65, 13.12, 22.4], [-5.3, 7.5, 22.4], [-5.25, 11.84, 23.68], [-5.21, 9.55, 26.26], [-2.58, 11.23, 25.08], [-0.84, 10.91, 27.88], [-3.39, 13.5, 27.25], [-6.16, 9.35, 29.22], [-7.95, 9.27, 6.51], [2.65, 5.72, 6.51], [5.29, 7.49, 6.66], [0.0, 5.61, 9.19], [-0.0, 1.88, 9.18], [2.64, 3.75, 9.08], [-7.95, 9.37, 11.8], [2.65, 5.62, 11.8], [0.0, 0.0, 11.8], [0.0, 5.62, 14.45], [0.0, 1.87, 14.45], [2.65, 3.75, 14.45], [-7.95, 9.37, 17.1], [2.65, 5.62, 17.1], [0.0, 0.0, 17.1], [0.0, 5.62, 19.75], [0.0, 1.87, 19.75], [2.65, 3.75, 19.75], [-7.95, 9.37, 22.4], [2.65, 5.62, 22.4], [0.0, 0.0, 22.4], [-0.07, 5.52, 25.0], [0.06, 1.8, 24.97], [-7.97, 11.19, 24.93], [1.7, 3.53, 27.93], [3.35, 6.36, 26.47], [4.85, 7.29, 29.38], [2.65, 9.27, 6.51], [-2.65, 5.72, 6.51], [-0.01, 7.49, 6.66], [-5.3, 5.61, 9.19], [-0.0, 9.38, 9.18], [-2.66, 3.75, 9.08], [-2.65, 1.87, 11.8], [-2.65, 5.62, 11.8], [0.0, 7.5, 11.8], [-5.3, 5.62, 14.45], [0.0, 9.37, 14.45], [-2.65, 3.75, 14.45], [2.65, 9.37, 17.1], [-2.65, 5.62, 17.1], [0.0, 7.5, 17.1], [-5.3, 5.62, 19.75], [0.0, 9.37, 19.75], [-2.65, 3.75, 19.75], [-2.65, 1.87, 22.4], [-2.65, 5.62, 22.4], [-0.0, 7.5, 22.4], [-5.3, 5.61, 24.87], [-0.01, 9.18, 25.0], [-2.72, 3.74, 25.08], [-2.73, 2.11, 27.75], [-2.6, 6.52, 27.61], [0.47, 7.22, 28.02], [-3.34, 7.28, 41.28], [-0.69, 5.4, 41.49], [-0.64, 8.18, 39.92], [1.91, 6.37, 39.92], [-0.69, 5.4, 38.13], [-3.34, 7.27, 38.16], [1.96, 6.34, 36.57], [-0.69, 8.21, 36.57], [-3.34, 7.29, 34.92], [-0.7, 5.41, 34.91], [-0.72, 8.21, 33.28], [1.93, 6.33, 33.3], [-0.64, 5.36, 31.64], [-3.33, 7.25, 31.54], [2.21, 6.48, 29.88], [-0.79, 8.29, 30.08], [1.96, 3.53, 41.28], [-5.99, 9.15, 41.49], [-5.94, 11.93, 39.92], [-3.39, 10.12, 39.92], [-5.99, 9.15, 38.13], [1.96, 3.53, 38.16], [-3.34, 10.08, 36.57], [-5.99, 11.96, 36.57], [1.98, 3.53, 34.91], [-5.98, 9.13, 34.98], [-5.98, 11.97, 33.28], [-3.3, 10.09, 33.24], [-6.0, 9.15, 31.87], [2.06, 3.63, 31.48], [-3.51, 9.95, 29.87], [-5.87, 12.04, 29.67], [-0.69, 11.02, 41.28], [1.96, 9.15, 41.49], [-3.29, 4.43, 39.92], [-0.74, 2.63, 39.92], [1.96, 9.15, 38.13], [-0.69, 11.02, 38.16], [-0.69, 2.59, 36.57], [-3.34, 4.47, 36.57], [-0.69, 11.01, 34.91], [1.96, 9.16, 34.95], [-3.34, 4.49, 33.32], [-0.67, 2.6, 33.36], [1.93, 9.19, 31.78], [-0.76, 11.04, 31.51], [-0.57, 2.43, 30.25], [-3.49, 4.51, 30.22], [4.61, 7.28, 41.28], [-3.34, 12.9, 41.49], [-8.59, 8.18, 39.92], [-6.04, 6.37, 39.92], [-3.34, 12.9, 38.13], [4.61, 7.27, 38.16], [-5.99, 6.34, 36.57], [-8.64, 8.21, 36.57], [4.61, 7.27, 35.02], [-3.31, 12.9, 34.92], [-8.67, 8.23, 33.29], [-5.94, 6.27, 33.21], [-3.32, 12.9, 31.7], [4.57, 7.24, 31.97], [-5.81, 6.61, 29.59], [-8.54, 8.19, 29.97]], "relaxed_positions_A": [[-2.65, 9.27, 6.51], [-7.95, 5.72, 6.51], [-5.31, 7.49, 6.66], [-5.3, 13.11, 9.19], [-5.3, 9.38, 9.18], [-2.66, 11.24, 9.08], [-2.65, 9.37, 11.8], [-7.95, 5.62, 11.8], [-5.3, 7.5, 11.8], [-5.3, 13.12, 14.45], [-5.3, 9.37, 14.45], [-2.65, 11.24, 14.45], [-2.65, 9.37, 17.1], [-7.95, 5.62, 17.1], [-5.3, 7.5, 17.1], [-5.3, 13.12, 19.75], [-5.3, 9.37, 19.75], [-2.65, 11.24, 19.75], [-2.65, 9.37, 22.4], [-2.65, 13.12, 22.4], [-5.3, 7.5, 22.4], [-5.25, 11.84, 23.67], [-5.26, 9.59, 26.31], [-2.59, 11.24, 25.1], [-0.8, 10.89, 27.89], [-3.37, 13.41, 27.39], [-6.14, 9.35, 29.3], [-7.95, 9.27, 6.51], [2.65, 5.72, 6.51], [5.29, 7.49, 6.66], [0.0, 5.61, 9.19], [-0.0, 1.88, 9.18], [2.64, 3.75, 9.08], [-7.95, 9.37, 11.8], [2.65, 5.62, 11.8], [0.0, 0.0, 11.8], [0.0, 5.62, 14.45], [0.0, 1.87, 14.45], [2.65, 3.75, 14.45], [-7.95, 9.37, 17.1], [2.65, 5.62, 17.1], [0.0, 0.0, 17.1], [0.0, 5.62, 19.75], [0.0, 1.87, 19.75], [2.65, 3.75, 19.75], [-7.95, 9.37, 22.4], [2.65, 5.62, 22.4], [0.0, 0.0, 22.4], [-0.06, 5.51, 25.0], [0.07, 1.81, 24.99], [-7.94, 11.18, 24.95], [1.64, 3.59, 27.93], [3.37, 6.35, 26.48], [4.86, 7.31, 29.45], [2.65, 9.27, 6.51], [-2.65, 5.72, 6.51], [-0.01, 7.49, 6.66], [-5.3, 5.61, 9.19], [-0.0, 9.38, 9.18], [-2.66, 3.75, 9.08], [-2.65, 1.87, 11.8], [-2.65, 5.62, 11.8], [0.0, 7.5, 11.8], [-5.3, 5.62, 14.45], [0.0, 9.37, 14.45], [-2.65, 3.75, 14.45], [2.65, 9.37, 17.1], [-2.65, 5.62, 17.1], [0.0, 7.5, 17.1], [-5.3, 5.62, 19.75], [0.0, 9.37, 19.75], [-2.65, 3.75, 19.75], [-2.65, 1.87, 22.4], [-2.65, 5.62, 22.4], [0.0, 7.5, 22.4], [-5.31, 5.61, 24.9], [-0.02, 9.19, 25.0], [-2.72, 3.75, 25.08], [-2.74, 2.08, 27.73], [-2.6, 6.5, 27.63], [0.47, 7.22, 27.9], [-3.34, 7.27, 41.23], [-0.69, 5.4, 41.45], [-0.64, 8.18, 39.87], [1.91, 6.37, 39.88], [-0.69, 5.4, 38.09], [-3.34, 7.27, 38.12], [1.96, 6.33, 36.52], [-0.69, 8.21, 36.53], [-3.35, 7.29, 34.89], [-0.71, 5.41, 34.9], [-0.72, 8.2, 33.28], [1.91, 6.33, 33.3], [-0.63, 5.36, 31.7], [-3.31, 7.24, 31.51], [2.15, 6.54, 29.86], [-0.7, 8.24, 30.06], [1.96, 3.52, 41.23], [-5.99, 9.14, 41.45], [-5.94, 11.92, 39.87], [-3.39, 10.12, 39.88], [-5.99, 9.14, 38.09], [1.96, 3.52, 38.12], [-3.34, 10.08, 36.52], [-5.99, 11.96, 36.53], [1.98, 3.53, 34.88], [-5.99, 9.13, 34.95], [-5.97, 11.94, 33.3], [-3.32, 10.08, 33.26], [-6.0, 9.14, 31.87], [2.05, 3.65, 31.47], [-3.47, 10.0, 29.96], [-5.92, 12.07, 29.72], [-0.69, 11.02, 41.23], [1.96, 9.14, 41.45], [-3.29, 4.43, 39.87], [-0.74, 2.62, 39.88], [1.96, 9.14, 38.09], [-0.69, 11.02, 38.12], [-0.69, 2.59, 36.52], [-3.34, 4.46, 36.53], [-0.7, 11.01, 34.88], [1.95, 9.15, 34.93], [-3.34, 4.48, 33.32], [-0.69, 2.61, 33.36], [1.9, 9.18, 31.81], [-0.76, 11.05, 31.53], [-0.61, 2.46, 30.25], [-3.4, 4.44, 30.22], [4.61, 7.27, 41.23], [-3.34, 12.89, 41.45], [-8.59, 8.18, 39.87], [-6.04, 6.37, 39.88], [-3.34, 12.89, 38.09], [4.61, 7.27, 38.12], [-5.99, 6.33, 36.52], [-8.64, 8.21, 36.53], [4.61, 7.26, 35.0], [-3.32, 12.89, 34.88], [-8.65, 8.21, 33.3], [-5.97, 6.29, 33.24], [-3.33, 12.89, 31.67], [4.56, 7.23, 32.03], [-5.84, 6.56, 29.7], [-8.55, 8.22, 30.01]], "largest_force_eV_per_A": 0.028}, "notes_on_the_results": {"known_limit": "The crystals have begun to react or mix, which the values include, where atoms have lost at least half of their shortest bonds to their own crystal and are bonded to the other: 1 Pt of K₂Pt (from K to Tm) and 1 Pt of K₂Pt (from K to In). Against measurements of liquid metals on crystals with a gap, this method's works of separation did worse than predicting no change. They are those of ideal, clean faces, and can be many times the measured ones, above all on diamond, SiC and nitrides. Where our DFT code holds a lanthanide's 4f shell in the core, it uses pslibrary's PAW files with an added f projector. That projector was set by agreement with VASP, so a repeat in VASP isn't wholly independent. Where a line on other endings gives only their values, their warnings weren't printed. Such an ending may have a field, charge in its bands, next to no gap or rearranged atoms, as about half of those in a test of junctions did. Our DFT code often warns that a k-mesh, which is shifted off Γ, lacks the crystal's symmetry. For 107 bulk crystals with that warning, the HSE06 gaps were within 0.1 eV of VASP's. Its effect on the slabs is untested.", "warnings": ["The Fermi level has reached r²SCAN's own conduction band, whose carriers hold it back, so the barriers are less sure. The edges are read just behind the relaxed atoms.", "The interface has rearranged, moving an atom of Pt in K₂Pt by 2.6 Å. The work includes that, and another search could end elsewhere."]}, "run_times": ["structure search with the learned potential PET-MAD and D3 (145 atoms): 291 s on 16 vCPUs (AMD EPYC).", "r²SCAN+rVV10 potentials and edges of a bulk crystal in our DFT code (3 atoms): 7 s on 16 vCPUs (AMD EPYC).", "HSE06 band edges of a bulk crystal in our DFT code (3 atoms): 7 s on 16 vCPUs (AMD EPYC).", "r²SCAN+rVV10 relaxation of a slab in our DFT code, 5 runs (64 to 145 atoms): 41 to 519 s each on 16 vCPUs (AMD EPYC).", "r²SCAN+rVV10 single point of a slab in our DFT code, 2 runs (145 atoms): 377 to 386 s each on 60 vCPUs (AMD EPYC).", "r²SCAN+rVV10 single point of a slab in our DFT code, 3 runs (64 to 81 atoms): 34 to 118 s each on 16 vCPUs (AMD EPYC, Intel Xeon)."]}